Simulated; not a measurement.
{"series": "Adsorption of the hydrides of group 16 on amorphous Al₂O₃ with 7.2 OH per nm²", "what_changes": "the element", "about": "These values are gathered from the members' own records, and the series may have further members that aren't given here. A pair of members is compared in the methods that have both. The methods disagree on it if two put it in opposite orders, each by more than any stated margin, and it's otherwise too close to tell if one is within that margin. Signs are counted likewise. A percentage is null where the mean size is within the margin. Agreement between methods doesn't show that they're right.", "quantities": [{"quantity": "adsorption energy, in eV", "methods_and_checks": ["Plane-wave PAW DFT, with one adsorbate in a periodic slab's cell. A learned potential proposed the poses, r²SCAN+rVV10 relaxed the best, and the other functionals took its lowest structure, which they relaxed again on metals and left as it was elsewhere, so another form may be lower in them. Each value is for the lowest structure found in which the adsorbate stays whole, counted from the clean slab and the free adsorbate, and is negative for binding. A member that reacted in every start, or in effect in its lowest structure, is missing. Reactions weren't searched for and no barrier was calculated, so a member with no remark on a lower product may be only metastable too. Members can also differ in their cell, as each one's coverage shows, and unlike surfaces in their slab's thickness and in how fully they're ended."], "members": [{"member": "H2O", "note": "0.9 per nm²; O bonded to the surface's Al at 2.18 Å, hydrogen-bonded, reaching below the outermost atoms; counted from a metastable form of the clean slab; its class is unchecked against measurements", "r²SCAN+rVV10": -0.96, "rev-vdW-DF2": -0.81, "RPBE-D3": -0.72, "HSE06-D3": -0.82, "ωB97M-V": -0.94}, {"member": "H2S", "note": "0.9 per nm²; hydrogen-bonded; counted from a metastable form of the clean slab; its class is unchecked against measurements", "r²SCAN+rVV10": -0.62, "rev-vdW-DF2": -0.59, "RPBE-D3": -0.6, "HSE06-D3": -0.65, "ωB97M-V": -0.53}, {"member": "H2Se", "note": "0.9 per nm²; hydrogen-bonded; counted from a metastable form of the clean slab; its class is unchecked against measurements", "r²SCAN+rVV10": -0.58, "rev-vdW-DF2": -0.55, "RPBE-D3": -0.57, "HSE06-D3": -0.64, "ωB97M-V": -0.48}], "agreement": {"margin": 0.05, "all methods": {"on_each_member's_sign": {"agree": 3, "disagree": 0}, "on_each_pair's_order": {"agree": 2, "disagree": 0, "too_close_to_tell": 1}}, "rev-vdW-DF2 against r²SCAN+rVV10": {"on_each_member's_sign": {"agree": 3, "disagree": 0}, "on_each_pair's_order": {"agree": 2, "disagree": 0, "too_close_to_tell": 1}, "mean_difference": 0.07, "mean_absolute_difference_as_percent_of_the_mean_size": 9.7, "mean_absolute_difference_in_changes_between_members_as_percent_of_their_mean_size": 31.6}, "RPBE-D3 against r²SCAN+rVV10": {"on_each_member's_sign": {"agree": 3, "disagree": 0}, "on_each_pair's_order": {"agree": 2, "disagree": 0, "too_close_to_tell": 1}, "mean_difference": 0.09, "mean_absolute_difference_as_percent_of_the_mean_size": 12.5, "mean_absolute_difference_in_changes_between_members_as_percent_of_their_mean_size": 60.5}, "HSE06-D3 against r²SCAN+rVV10": {"on_each_member's_sign": {"agree": 3, "disagree": 0}, "on_each_pair's_order": {"agree": 2, "disagree": 0, "too_close_to_tell": 1}, "mean_difference": 0.0167, "mean_absolute_difference_as_percent_of_the_mean_size": 10.6, "mean_absolute_difference_in_changes_between_members_as_percent_of_their_mean_size": 52.6}, "ωB97M-V against r²SCAN+rVV10": {"on_each_member's_sign": {"agree": 3, "disagree": 0}, "on_each_pair's_order": {"agree": 2, "disagree": 0, "too_close_to_tell": 1}, "mean_difference": 0.07, "mean_absolute_difference_as_percent_of_the_mean_size": 9.7, "mean_absolute_difference_in_changes_between_members_as_percent_of_their_mean_size": 21.1}}}]}